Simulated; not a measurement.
{"formula": "Fr2TcCl6", "space_group": "Fm-3m", "property": "effective masses", "method": {"name": "r²SCAN+rVV10 without spin–orbit coupling or phonons, as the bare bands' conductivity masses, averaged over each edge's carriers at 300 K", "program": "The DFT code and BoltzTraP2 26.3.1"}, "notes": ["The distance to the next band is the least at one k-point, among the states within 0.1 eV of the edge.", "The masses are averaged over magnetic domains.", "Spin–orbit coupling on its heavy atoms can change the masses markedly.", "The moments are held in their order, which a real crystal may have lost at 300 K. Another order, even of nearly the same energy, can halve or double a heavy mass.", "The remaining notes are on the crystal's structure and ground state.", "Nearly all the compounds of Fr from which the hull is built are copies of like elements' compounds, so a missing competing phase is likelier than usual.", "Without a U, the gap in r²SCAN+rVV10 of a compound with moments on an open d shell can be several times too narrow.", "r²SCAN+rVV10 can choose the wrong magnetic order, or give one to a crystal that really has none."], "caution": "Some of these results are doubtful; see the notes after them.", "values": {"electron_mass_mₑ": 4.6, "electron_density_of_states_mass_mₑ": 4.5, "effective_density_of_conduction_states_at_300_K_per_cm3": 2.4e+20, "distance_to_the_next_conduction_band_of_its_spin_eV": 0.04, "hole_mass_mₑ": 5.5, "hole_density_of_states_mass_mₑ": 6.6, "effective_density_of_valence_states_at_300_K_per_cm3": 4.2e+20, "distance_to_the_next_valence_band_of_its_spin_eV": 0.0}, "structure": {"cell": {"a": 10.322}, "sites": [["Fr", "8c", 0.25, 0.25, 0.25], ["Tc", "4a", 0, 0, 0], ["Cl", "24e", 0.2296, 0, 0]], "relaxed_in": "r²SCAN+rVV10", "starting_structure": "a guess, made by putting other elements into another crystal's structure, with its cell estimated from like compounds, by learned potentials and a fit to DFT's volumes"}, "ground_state": {"method": "r²SCAN+rVV10", "program": "dft", "energy_above_hull_meV_per_atom": 0, "magnetic_order": "antiferromagnetic"}, "notes_on_the_results": {"notes": ["The magnetic cell is twice as large as the crystal's primitive cell. That folds the bands, so the next band can be the same one, brought from another wavevector."], "on_the_method": {"known_error": "We have no test on magnets or on bands as narrow as its electrons' and holes', whose masses depend strongly on the functional, and whose real carriers often hop as small polarons."}}, "run_times": {"this_property": ["r²SCAN+rVV10 single point with band energies, 5 runs (18 atoms, 108 k-points, spin-polarised): from 32 s (bands at 76 k-points) to 3.9 min (bands at 320 k-points) on 16 vCPUs, summing to 9.3 min.", "BoltzTraP2, band interpolation and Boltzmann transport (18 atoms, 12 bands, 164 irreducible k-points): 5 s on 4 vCPUs (AMD EPYC).", "Together these used 2.5 vCPU-hours."]}}